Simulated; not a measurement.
{"series": "Adsorption of compounds of Ti on W(110), with half a layer of O in threefold hollows (2×1)", "what_changes": "the ligands", "about": "These values are gathered from the members' own records, and the series may have further members that aren't given here. A pair of members is compared in the methods that have both. The methods disagree on it if two put it in opposite orders, each by more than any stated margin, and it's otherwise too close to tell if one is within that margin. Signs are counted likewise. A percentage is null where the mean size is within the margin. Agreement between methods doesn't show that they're right.", "quantities": [{"quantity": "adsorption energy, in eV", "methods_and_checks": ["Plane-wave PAW DFT, with one adsorbate in a periodic slab's cell. A learned potential proposed the poses, r²SCAN+rVV10 relaxed the best, and the other functionals took its lowest structure, which they relaxed again on metals and left as it was elsewhere, so another form may be lower in them. Each value is for the lowest structure found in which the adsorbate stays whole, counted from the clean slab and the free adsorbate, and is negative for binding. A member that reacted in every start, or in effect in its lowest structure, is missing. Reactions weren't searched for and no barrier was calculated, so a member with no remark on a lower product may be only metastable too. Members can also differ in their cell, as each one's coverage shows, and unlike surfaces in their slab's thickness and in how fully they're ended."], "members": [{"member": "TiCl4", "note": "0.9 per nm²; Ti bonded to the surface's O at 2.06 Å, with 1 Ti–Cl bond much stretched; the search also met a lower product of a reaction, at -2.61 eV in r²SCAN+rVV10; its class is unchecked against measurements; its own record has a doubt", "r²SCAN+rVV10": -1.64, "rev-vdW-DF2": -1.33}, {"member": "Ti(NMe2)4", "note": "0.9 per nm²; Ti bonded to the surface's O at 2.07 Å; the search also met a lower product of a reaction, at -2.84 eV in r²SCAN+rVV10; its class is unchecked against measurements", "r²SCAN+rVV10": -1.98, "rev-vdW-DF2": -1.48}, {"member": "Ti(OiPr)4", "note": "0.6 per nm²; Ti bonded to the surface's O at 2.10 Å; its class is unchecked against measurements", "r²SCAN+rVV10": -2.49, "rev-vdW-DF2": -2.02, "vdW-DF2": -1.47}], "agreement": {"margin": 0.05, "all methods": {"on_each_member's_sign": {"agree": 3, "disagree": 0}, "on_each_pair's_order": {"agree": 3, "disagree": 0}}, "rev-vdW-DF2 against r²SCAN+rVV10": {"on_each_member's_sign": {"agree": 3, "disagree": 0}, "on_each_pair's_order": {"agree": 3, "disagree": 0}, "mean_difference": 0.427, "mean_absolute_difference_as_percent_of_the_mean_size": 20.9, "mean_absolute_difference_in_changes_between_members_as_percent_of_their_mean_size": 22.4}}}]}